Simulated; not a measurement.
{"material": "I4₁/amd SrCu₂O₂(100) on Pnma YFeO₃(110)", "family": "junctions of semiconductors and insulators", "design": {"substrate": "YFeO3", "film": "SrCu2O2", "fit": 1}, "method": "One abrupt interface between two stoichiometric slabs in vacuum, at 0 K, with the film strained to the substrate. Indices are on the axes of each space group's standard setting. Each crystal was relaxed beforehand in r²SCAN+rVV10 in VASP. The learned potential PET-MAD ranked its faces and endings, and with D3 chose the arrangement, and but for magnetic metals and some other magnets set the film's thinning and inner displacements and each slab's far face, which DFT holds as they are. r²SCAN+rVV10 in our DFT code (PAW, 480 eV, dipole correction) relaxed up to 6 Å on each side of the interface, and the same atoms of each slab alone, for up to three pairs of endings. The values are those of the pair with the highest work of separation less the cost of its two cuts, which is the potential's less what the bare slabs gain in DFT. Band edges are those of the unstrained bulk crystals in HSE06, plus any spin–orbit shift from r²SCAN in VASP, lined up by the atoms' potentials in each slab's middle, and followed to the interface along any field there.", "check_against_measurements": {"summary": "The valence offsets were compared with published measurements on 103 pairs, whatever face was measured, and the conduction offsets on 40, many of them derived from measured gaps. They were 0.91 and 0.93 eV off (root mean square). Half of the valence offsets were within 0.38 eV, but 19 missed by over 1 eV, and the worst by 3.9 eV. Sorted afterwards, those with a face that is said to be made neutral by a partly filled plane, or with a warning of a field, did no better than predicting no change, and those with a gap of over 6 eV were about 1.2 eV off. The work and the dipole are unchecked. About a fifth of the library was added after this comparison: most of its magnets, ordered alloys and semimetals, every crystal of over 24 atoms, and those with Pr, Nd or a noble gas.", "properties": {"valence offset": {"bar": "missed, with a mean error in a change of 0.92 eV, against a bar of 0.35 and 1.76 for predicting no change", "least_change_taken_as_resolved": "0.95 eV"}, "conduction offset": {"bar": "missed, with a mean error in a change of 0.70 eV, against a bar of 0.35 and 1.42 for predicting no change", "least_change_taken_as_resolved": "0.95 eV"}}}, "known_limit": "Our DFT code often warns that a k-mesh, which is shifted off Γ, lacks the crystal's symmetry. For 107 bulk crystals with that warning, the HSE06 gaps were within 0.1 eV of VASP's. Its effect on the slabs is untested.", "warnings": ["HSE06 can miss a magnet's gap by over 1 eV. It makes those of iron(III)'s and chromium(III)'s oxides too wide, and those of manganese(II)'s compounds too narrow.", "Nothing tests how far the two crystals would react in time, or whether this interface could be grown. Other faces, endings or oxygen contents can give very different values."], "caution": "Some of these results are doubtful; see the notes after them.", "substrate": {"formula": "YFeO3", "space_group": "Pnma", "lattice_lengths_A": [5.588, 7.568, 5.253], "face": "(110)", "cells_in_the_ending": 1, "outer_planes_before_relaxing": "O₂, YO at 0.6 Å, Fe₂ at 1.3 Å, YO at 2.0 Å (the cut goes through a plane of YO₃, and leaves it partly filled, with O₂)", "on_the_relaxed_bare_face": "each element's outermost atom lies at a depth of 0.0 Å for O, 0.5 Å for Y and 1.2 Å for Fe", "space_group_note": "The group is that without the spins. The cell was relaxed in a magnetic order of lower symmetry.", "hse06_gap_eV": 3.63, "r2scan_rvv10_gap_without_spin_orbit_coupling_eV": 1.64, "spin_orbit_coupling_included": false, "bare_ionisation_energy_eV": 7.04, "bare_electron_affinity_eV": 3.41}, "film": {"formula": "SrCu2O2", "space_group": "I4_1/amd", "lattice_lengths_A": [5.418, 5.418, 9.833], "face": "(100)", "cells_in_the_ending": 1, "outer_planes_before_relaxing": "Cu, Sr₂Cu₂O₄ at 1.4 Å, Cu₂ at 2.7 Å (the cut goes through a plane of Cu₂, and leaves it partly filled, with Cu)", "on_the_relaxed_bare_face": "each element's outermost atom lies at a depth of 0.0 Å for Cu, 0.0 Å for Sr and 0.2 Å for O", "note": "The lattice lengths are the unstrained crystal's, and the bare levels the strained film's.", "hse06_gap_eV": 3.09, "r2scan_rvv10_gap_without_spin_orbit_coupling_eV": 2.03, "spin_orbit_coupling_included": true, "bare_ionisation_energy_eV": 4.05, "bare_electron_affinity_eV": 0.95}, "fit": "1 cell of SrCu₂O₂(100) on 1 of YFeO₃(110), with [010] along [001], in 49.4 Å² and 170 atoms; the film is strained by −3.0% and −4.3% in the plane and +4.9% along its normal", "values": {"valence_offset_eV": 1.74, "conduction_offset_eV": 1.21, "work_of_separation_J_per_m2": 1.46, "shortest_distance_across_A": 1.85, "interface_dipole_eV": -1.25, "alignment": "staggered (type II), with the lower conduction edge in YFeO₃ and the higher valence edge in SrCu₂O₂"}, "standard_errors": {}, "definitions": {"valence_offset_eV": "The film's valence edge less the substrate's.", "conduction_offset_eV": "The film's conduction edge less the substrate's.", "work_of_separation_J_per_m2": "The energy to part the interface into two relaxed slabs, with the film still strained.", "shortest_distance_across_A": "The shortest distance between an atom of the substrate and one of the film.", "interface_dipole_eV": "How far joining raises the film's levels against the substrate's, from where a common vacuum level puts them."}, "search": ["the learned potential PET-MAD, with D3's dispersion, relaxed 32 placings of 2 pairs of endings, and has a work of separation of 1.57 J/m² for this one", "YFeO₃ ends, before relaxing and in one cell of its face, in O₂, YO at 0.6 Å, Fe₂ at 1.3 Å, YO at 2.0 Å (the cut goes through a plane of YO₃, and leaves it partly filled, with O₂)", "SrCu₂O₂ ends, before relaxing and in one cell of its face, in Cu, Sr₂Cu₂O₄ at 1.4 Å, Cu₂ at 2.7 Å (the cut goes through a plane of Cu₂, and leaves it partly filled, with Cu)", "the potential has no spin, and was given Ga in place of Fe"], "other_endings": ["in the same DFT with YFeO₃ ending in Y, O₂ at 0.4 Å, O at 0.8 Å, Fe₂ at 1.4 Å (the cut goes through a plane of O₄, and leaves it partly filled, with O₂), which ranks 0.16 J/m² behind: valence offset +1.68 eV, conduction offset +1.15 eV, dipole −0.01 eV and work of separation 1.34 J/m², with a bare ionisation energy of 5.74 eV for YFeO₃ and Cu–O nearest across (its joined cell's furthest atom, of O, moved 0.80 Å; less sure, for states deep in a bare slab's gap)"], "bonding": "shortest distance across 1.85 Å (Cu–O, the film's atom first); contacts within 1.17 times their covalent radii and 0.7 Å of both atoms' shortest: Cu–O 4.0 per nm² at 1.85–2.10 Å, O–Y 4.0 per nm² at 2.31–2.42 Å, Sr–O 4.0 per nm² at 2.42–2.55 Å, Cu–Y 2.0 per nm² at 2.88 Å", "magnetism": ["bulk YFeO₃ is antiferromagnetic, with 4.0 µB on Fe, which came lowest from 4 collinear starts in VASP's r²SCAN before it was relaxed, by 82 meV for each magnetic atom; longer and non-collinear orders weren't tried, and the real crystal's may differ", "in our DFT code's spheres, which differ from VASP's, its magnetic atoms nearest the interface have 3.5 µB on Fe, against 3.4 to 3.5 µB on Fe at the bare face; inside the slab they have 3.8 µB on Fe", "YFeO₃'s cells are counted as magnetic ones, and its slab's moments needn't cancel", "YFeO₃'s edges leave out spin–orbit coupling", "with spins started as in the bulk, the joined cell has 0.5 µB, and its parts 0.0"], "moments_of_the_structures_atoms_bohr_magnetons": [-0.25, -0.17, -0.01, -0.22, -3.41, -3.53, -0.09, -0.0, -0.08, -0.03, 0.04, 0.02, 0.0, -0.07, 3.73, 3.71, 0.01, -0.0, 0.01, -0.01, 0.01, -0.01, 0.0, -0.02, -3.76, -3.78, -0.01, -0.0, 0.01, 0.02, -0.01, -0.0, -0.0, 0.02, 3.79, 3.79, 0.01, 0.0, -0.0, -0.01, 0.01, 0.0, -0.0, -0.01, -3.79, -3.79, -0.01, 0.0, 0.0, 0.01, -0.01, 0.0, 0.0, 0.01, 3.79, 3.79, 0.01, -0.0, -0.0, -0.01, 0.01, -0.0, 0.0, -0.01, -3.78, -3.79, -0.01, -0.0, 0.01, 0.01, -0.01, -0.0, -0.0, 0.02, 3.76, 3.78, -0.06, 0.0, 0.03, 0.0, 0.05, -0.02, 0.0, -0.02, -3.56, -3.72, 0.08, 0.0, -0.05, -0.05, 0.02, 0.07, 0.0, 0.2, 3.51, 3.48, 0.18, 0.01, 0.12, 0.24, 0.0, 0.0, -0.0, -0.0, -0.0, 0.0, 0.0, -0.0, 0.0, 0.0, 0.0, 0.0, 0.0, 0.0, 0.0, 0.0, 0.0, -0.0, 0.0, 0.0, 0.0, 0.0, -0.0, 0.0, 0.0, 0.0, 0.0, 0.0, 0.0, 0.0, 0.0, -0.0, -0.0, 0.0, 0.0, 0.0, 0.0, 0.0, 0.0, 0.0, 0.0, -0.0, 0.0, 0.0, 0.0, 0.0, 0.0, 0.0, 0.0, 0.0, 0.01, -0.0, 0.0, 0.01, 0.01, 0.0, 0.01, 0.0, 0.0, 0.06, 0.01, 0.0, 0.0, 0.14, 0.04, 0.01, 0.01, 0.02, 0.03, 0.06], "structure": {"cell_A": [[5.253, 0.0, 0.0], [0.0, 9.408, 0.0], [0.0, 0.0, 56.0]], "symbols": "O O Y O Fe Fe O Y O O O O Y O Fe Fe O Y O O O O Y O Fe Fe O Y O O O O Y O Fe Fe O Y O O O O Y O Fe Fe O Y O O O O Y O Fe Fe O Y O O O O Y O Fe Fe O Y O O O O Y O Fe Fe O Y O O O O Y O Fe Fe O Y O O O O Y O Fe Fe O Y O O Cu Sr Sr Cu Cu O O O O Cu Cu Sr Sr Cu Cu O O O O Cu Cu Sr Sr Cu Cu O O O O Cu Cu Sr Sr Cu Cu O O O O Cu Cu Sr Sr Cu Cu O O O O Cu Cu Sr Sr Cu Cu O O O O Cu Cu Sr Sr Cu Cu O O O O Cu", "substrate_atoms": 100, "positions_from_the_learned_potential_A": [[0.54, 9.02, 6.97], [3.39, 1.25, 7.38], [2.55, 8.66, 7.45], [3.7, 6.58, 7.52], [2.51, 5.6, 8.46], [5.03, 0.72, 8.17], [1.21, 4.36, 8.65], [2.59, 2.5, 9.01], [1.83, 7.23, 9.2], [4.13, 8.87, 9.39], [1.54, 0.53, 9.39], [4.78, 2.26, 9.42], [4.96, 6.83, 9.48], [3.69, 4.8, 9.76], [0.09, 3.87, 10.36], [2.53, 8.58, 10.47], [1.64, 2.9, 11.06], [0.08, 0.93, 11.23], [0.58, 5.53, 11.28], [3.62, 7.2, 11.5], [1.0, 8.29, 11.63], [3.18, 0.58, 11.7], [2.74, 5.14, 11.85], [4.25, 3.19, 12.0], [2.63, 2.21, 12.64], [0.0, 6.91, 12.64], [1.01, 1.22, 13.26], [2.53, 8.67, 13.44], [2.05, 3.86, 13.59], [4.24, 5.56, 13.75], [1.62, 6.61, 13.77], [4.67, 8.31, 13.93], [5.15, 3.5, 14.08], [3.64, 1.55, 14.26], [0.0, 0.55, 14.88], [2.63, 5.26, 14.88], [1.62, 8.96, 15.51], [0.1, 7.01, 15.69], [0.58, 2.2, 15.83], [3.64, 3.9, 16.0], [1.01, 4.95, 16.02], [3.21, 6.65, 16.18], [2.73, 1.84, 16.32], [4.24, 9.29, 16.51], [2.63, 8.3, 17.13], [0.0, 3.6, 17.13], [1.01, 7.3, 17.76], [2.53, 5.35, 17.94], [2.05, 0.54, 18.08], [4.24, 2.24, 18.25], [1.62, 3.29, 18.27], [4.67, 4.99, 18.43], [5.15, 0.18, 18.57], [3.64, 7.63, 18.75], [0.0, 6.64, 19.38], [2.63, 1.94, 19.38], [1.62, 5.64, 20.0], [0.1, 3.69, 20.19], [0.58, 8.29, 20.33], [3.64, 0.58, 20.49], [1.01, 1.63, 20.51], [3.21, 3.33, 20.68], [2.73, 7.93, 20.82], [4.24, 5.97, 21.0], [2.63, 4.98, 21.63], [0.0, 0.28, 21.63], [1.01, 3.99, 22.25], [2.53, 2.03, 22.44], [2.05, 6.63, 22.58], [4.24, 8.33, 22.74], [1.62, 9.38, 22.76], [4.67, 1.67, 22.93], [5.15, 6.27, 23.07], [3.64, 4.31, 23.25], [5.23, 3.33, 23.82], [2.62, 8.02, 23.86], [1.6, 2.35, 24.47], [0.09, 0.36, 24.64], [0.52, 4.93, 24.83], [3.64, 6.72, 24.98], [1.0, 7.71, 25.0], [3.23, 0.01, 25.26], [2.7, 4.64, 25.26], [4.28, 2.54, 25.47], [2.6, 1.71, 25.94], [5.19, 6.35, 26.14], [1.12, 0.68, 26.71], [2.49, 8.01, 26.93], [2.2, 3.21, 27.08], [4.15, 4.98, 27.08], [1.59, 6.01, 27.06], [4.61, 7.79, 27.51], [5.24, 3.04, 27.49], [4.44, 1.36, 28.69], [0.17, 9.36, 28.22], [2.53, 4.85, 28.24], [1.52, 8.35, 28.94], [0.02, 6.51, 29.55], [0.89, 4.33, 29.13], [3.26, 5.86, 29.54], [1.69, 3.03, 49.02], [4.32, 1.25, 48.47], [1.69, 8.22, 49.03], [3.03, 4.9, 48.43], [0.35, 4.91, 48.43], [1.69, 1.2, 48.6], [4.32, 8.3, 48.78], [4.32, 3.64, 48.3], [1.69, 6.09, 48.18], [4.32, 7.25, 47.3], [1.69, 2.0, 46.84], [1.69, 5.96, 45.68], [4.32, 3.62, 45.67], [0.37, 0.02, 45.69], [3.01, 0.02, 45.69], [4.32, 6.08, 45.83], [1.69, 3.46, 45.65], [1.69, 8.26, 45.26], [4.32, 1.26, 45.97], [1.69, 2.37, 44.2], [4.32, 7.16, 44.35], [4.32, 1.13, 42.81], [1.69, 8.21, 42.81], [3.0, 4.68, 42.81], [0.38, 4.67, 42.81], [1.69, 1.19, 42.81], [4.32, 8.16, 42.81], [4.32, 3.45, 42.81], [1.69, 5.9, 42.81], [4.32, 7.02, 41.39], [1.69, 2.32, 41.39], [1.69, 5.84, 39.97], [4.32, 3.51, 39.97], [0.38, 9.38, 39.97], [3.01, 9.37, 39.97], [4.32, 5.89, 39.97], [1.69, 3.46, 39.97], [1.69, 8.15, 39.97], [4.32, 1.19, 39.97], [1.69, 2.32, 38.55], [4.32, 7.02, 38.54], [4.32, 1.13, 37.13], [1.69, 8.21, 37.13], [3.0, 4.68, 37.13], [0.38, 4.67, 37.13], [1.69, 1.19, 37.12], [4.32, 8.16, 37.13], [4.32, 3.45, 37.13], [1.69, 5.9, 37.13], [4.33, 7.15, 35.6], [1.67, 2.33, 35.7], [1.71, 5.98, 34.19], [4.27, 3.59, 34.37], [0.42, 0.06, 34.21], [3.05, 0.07, 34.23], [4.33, 6.1, 34.12], [1.64, 3.53, 34.34], [1.74, 8.3, 34.62], [4.36, 1.25, 33.87], [1.7, 2.46, 32.82], [4.47, 7.22, 32.63], [4.4, 1.37, 31.27], [2.06, 8.41, 31.28], [2.82, 4.93, 31.48], [0.24, 4.67, 31.77], [1.78, 1.46, 31.26], [4.62, 8.18, 31.03], [4.04, 3.61, 31.94], [1.35, 6.14, 31.61], [1.51, 3.01, 30.29]], "relaxed_positions_A": [[0.54, 9.02, 6.97], [3.39, 1.25, 7.38], [2.55, 8.66, 7.45], [3.7, 6.58, 7.52], [2.51, 5.6, 8.46], [5.03, 0.72, 8.17], [1.21, 4.36, 8.65], [2.59, 2.5, 9.01], [1.83, 7.23, 9.2], [4.13, 8.87, 9.39], [1.54, 0.53, 9.39], [4.78, 2.26, 9.42], [4.96, 6.83, 9.48], [3.69, 4.8, 9.76], [0.09, 3.87, 10.36], [2.53, 8.58, 10.47], [1.64, 2.9, 11.06], [0.08, 0.93, 11.23], [0.58, 5.53, 11.28], [3.62, 7.2, 11.5], [1.0, 8.29, 11.63], [3.18, 0.58, 11.7], [2.74, 5.14, 11.85], [4.25, 3.19, 12.0], [2.63, 2.21, 12.64], [0.0, 6.91, 12.64], [1.01, 1.22, 13.26], [2.53, 8.67, 13.44], [2.05, 3.86, 13.59], [4.24, 5.56, 13.75], [1.62, 6.61, 13.77], [4.67, 8.31, 13.93], [5.15, 3.5, 14.08], [3.64, 1.55, 14.26], [0.0, 0.55, 14.88], [2.63, 5.26, 14.88], [1.62, 8.96, 15.51], [0.1, 7.01, 15.69], [0.58, 2.2, 15.83], [3.64, 3.9, 16.0], [1.01, 4.95, 16.02], [3.21, 6.65, 16.18], [2.73, 1.84, 16.32], [4.24, 9.29, 16.51], [2.63, 8.3, 17.13], [0.0, 3.6, 17.13], [1.01, 7.3, 17.76], [2.53, 5.35, 17.94], [2.05, 0.54, 18.08], [4.24, 2.24, 18.25], [1.62, 3.29, 18.27], [4.67, 4.99, 18.43], [5.15, 0.18, 18.57], [3.64, 7.63, 18.75], [0.0, 6.64, 19.38], [2.63, 1.94, 19.38], [1.62, 5.64, 20.0], [0.1, 3.69, 20.19], [0.58, 8.29, 20.33], [3.64, 0.58, 20.49], [1.01, 1.63, 20.51], [3.21, 3.33, 20.68], [2.73, 7.93, 20.82], [4.24, 5.97, 21.0], [2.63, 4.98, 21.63], [0.0, 0.28, 21.63], [1.01, 3.99, 22.25], [2.53, 2.03, 22.44], [2.05, 6.63, 22.58], [4.24, 8.33, 22.74], [1.62, 9.38, 22.76], [4.67, 1.67, 22.93], [5.15, 6.27, 23.07], [3.64, 4.31, 23.25], [5.24, 3.33, 23.86], [2.62, 8.01, 23.89], [1.64, 2.33, 24.47], [0.1, 0.36, 24.66], [0.55, 4.95, 24.82], [3.63, 6.67, 24.98], [0.99, 7.73, 25.02], [3.26, -0.02, 25.3], [2.7, 4.61, 25.3], [4.32, 2.54, 25.48], [2.62, 1.68, 25.99], [5.17, 6.33, 26.19], [1.08, 0.65, 26.75], [2.46, 8.01, 26.96], [2.2, 3.2, 27.09], [4.16, 4.94, 27.1], [1.6, 6.0, 27.11], [4.57, 7.74, 27.56], [5.26, 3.01, 27.52], [4.41, 1.4, 28.72], [0.12, 9.34, 28.26], [2.54, 4.82, 28.31], [1.51, 8.32, 28.97], [0.04, 6.51, 29.58], [0.84, 4.32, 29.17], [3.25, 5.86, 29.61], [1.7, 3.03, 49.02], [4.33, 1.25, 48.47], [1.7, 8.22, 49.03], [3.04, 4.91, 48.43], [0.36, 4.91, 48.43], [1.7, 1.21, 48.6], [4.33, 8.31, 48.78], [4.33, 3.65, 48.3], [1.7, 6.09, 48.18], [4.33, 7.25, 47.3], [1.7, 2.0, 46.84], [1.7, 5.96, 45.69], [4.33, 3.62, 45.67], [0.39, 0.02, 45.69], [3.02, 0.02, 45.69], [4.33, 6.09, 45.84], [1.7, 3.47, 45.65], [1.7, 8.27, 45.26], [4.33, 1.26, 45.98], [1.7, 2.37, 44.21], [4.33, 7.16, 44.35], [4.33, 1.14, 42.81], [1.7, 8.22, 42.81], [3.02, 4.68, 42.81], [0.39, 4.67, 42.81], [1.7, 1.19, 42.81], [4.33, 8.17, 42.81], [4.33, 3.45, 42.81], [1.7, 5.9, 42.81], [4.33, 7.03, 41.39], [1.7, 2.33, 41.39], [1.7, 5.84, 39.97], [4.33, 3.51, 39.97], [0.39, 9.38, 39.97], [3.02, 9.38, 39.97], [4.33, 5.89, 39.97], [1.7, 3.46, 39.97], [1.7, 8.16, 39.97], [4.33, 1.2, 39.97], [1.7, 2.32, 38.55], [4.33, 7.03, 38.55], [4.33, 1.14, 37.13], [1.7, 8.22, 37.13], [3.02, 4.68, 37.13], [0.39, 4.67, 37.13], [1.7, 1.19, 37.13], [4.33, 8.17, 37.13], [4.33, 3.45, 37.13], [1.7, 5.9, 37.13], [4.33, 7.14, 35.61], [1.68, 2.33, 35.7], [1.72, 5.98, 34.22], [4.29, 3.6, 34.4], [0.42, 0.07, 34.2], [3.05, 0.09, 34.22], [4.33, 6.09, 34.11], [1.66, 3.54, 34.34], [1.74, 8.31, 34.6], [4.36, 1.26, 33.85], [1.73, 2.5, 32.81], [4.48, 7.2, 32.62], [4.42, 1.38, 31.27], [2.07, 8.43, 31.32], [2.83, 4.96, 31.46], [0.24, 4.65, 31.78], [1.81, 1.47, 31.25], [4.63, 8.18, 31.04], [4.02, 3.62, 31.95], [1.33, 6.14, 31.6], [1.53, 3.01, 30.28]], "largest_force_eV_per_A": 0.065}, "notes_on_the_results": {"warnings": ["YFeO₃'s bare levels, and so the dipole, are those of its partly filled plane, and may be far from a real surface's. So may the line-up, where the crystals hardly bond.", "In the slab of SrCu₂O₂, the elements' potentials have shifted from the bulk's by amounts that differ by 0.41 eV, and their mean places its edges.", "Alone, the slab of SrCu₂O₂ has states deep in its gap, as a face that isn't fully reconstructed does. Its bare levels, the dipole and the work may therefore be far from a real surface's, and so may the line-up where the crystals hardly bond.", "The joined cell has rearranged, moving an atom of O in YFeO₃ by 1.3 Å, and another search could end elsewhere.", "The crystals have begun to react or mix, and the values include that. These atoms have lost at least half of their shortest bonds to their own crystal, and are bonded to the other: 1 O of YFeO₃ (from Fe to Sr)."]}, "run_times": ["structure search with the learned potential PET-MAD and D3 (170 atoms): 509 s on 16 vCPUs (AMD EPYC).", "r²SCAN+rVV10 potentials and edges of a bulk crystal in our DFT code, 2 runs (10 to 20 atoms): 8 to 20 s each on 16 vCPUs (Intel Xeon).", "HSE06 band edges of a bulk crystal in our DFT code, 2 runs (10 to 20 atoms): 11 to 21 s each on 16 vCPUs (AMD EPYC).", "r²SCAN+rVV10 relaxation of a slab in our DFT code, 5 runs (70 to 170 atoms): 114 to 3,862 s each on 16 vCPUs (AMD EPYC, Intel Xeon).", "r²SCAN+rVV10 single point of a slab in our DFT code, 5 runs (70 to 170 atoms): 35 to 612 s each on 16 vCPUs (AMD EPYC)."]}